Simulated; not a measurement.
{"formula": "BaPtIn2Ge", "space_group": "I4mm", "property": "plasma frequency and Fermi velocity", "method": {"name": "r²SCAN", "program": "The DFT code and BoltzTraP2 26.3.1", "known_error": "In our tests on 28 metals, its plasma frequencies missed the measured ones by 13% in the median and were mostly too high, most of all in the magnets Fe and FeSn, at 1.7 and 2.6 times the measured."}, "notes": ["BoltzTraP2 interpolated the bands from 153 irreducible k-points. The sums over the Fermi surface are at 300 K, without spin–orbit coupling. The plasma frequency is Drude's, unscreened. All electrons are taken to have one mean free path λ, which isn't calculated. Correlations that make electrons heavier are left out."], "structure": {"cell": {"a": 4.678, "c": 11.43}, "sites": [["Ba", "2a", 0, 0, 0], ["Pt", "2a", 0, 0, 0.3703], ["In", "4b", 0, 0.5, 0.2478], ["Ge", "2a", 0, 0, 0.5866]], "relaxed_in": "r²SCAN", "starting_structure": "a guess, made by putting other elements into another crystal's structure, and relaxing or resizing it with learned potentials"}, "values": {"plasma_frequency_eV": 4.84, "rms_fermi_velocity_1e5_m_per_s": 7.33, "resistivity_times_mean_free_path_1e-16_ohm_m2": 15.8, "lowest_plasma_frequency_eV": 4.68, "highest_plasma_frequency_eV": 4.92, "resistivity_times_mean_free_path_along_best_axis_1e-16_ohm_m2": 14.8, "resistivity_times_mean_free_path_along_worst_axis_1e-16_ohm_m2": 18.0}, "ground_state": {"method": "r²SCAN", "program": "dft", "energy_above_hull_meV_per_atom": 0, "magnetic_order": "none"}, "notes_on_the_results": {"notes": ["The plasma frequency is 4.92 eV in the ab plane and 4.68 along c, with a root mean square of 4.84. On their own k-mesh, these sums have 0.42 states per eV and atom at the Fermi level.", "The resistivity times λ is 14.8 × 10⁻¹⁶ Ω m² in the ab plane and 18.0 along c, with a harmonic mean of 15.8."]}, "run_times": {"this_property": ["r²SCAN single point with band energies, 3 runs (5 atoms, 400 k-points): from 16 s (bands at 65 k-points) to 36 s (bands at 320 k-points) on 4 vCPUs (AMD EPYC), summing to 80 s.", "BoltzTraP2, band interpolation and Boltzmann transport, 2 runs (5 atoms, 3 bands): 9 s (65 irreducible k-points) and 10 s (153 irreducible k-points) on 4 vCPUs (Intel Xeon).", "Together these used 6.6 vCPU-minutes."]}}